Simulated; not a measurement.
{"film": "amorphous In–Ga–Zn oxide (In:Ga:Zn = 5:1:3)", "defect": "an added N₂ molecule", "series": "N₂ molecules in amorphous In–Ga–Zn oxide (In:Ga:Zn = 5:1:3), from site to site", "method": "Plane-wave PAW DFT in our DFT code, at the one k-point (¼, ¼, ¼) and at the film's own fixed lattice. r²SCAN found the structures, with the middle of a smooth cutoff at 330 eV in the searches and then at 540 eV. HSE06, DD-PBE0 and HISS are single points at those structures, at 510 eV. DD-PBE0 has 1/ε∞ = 0.255 of exact exchange, by the film's calculated ε∞, and HISS is a double range-separated hybrid. An even number of electrons was relaxed without spin, and then tested for a lower magnetic state in r²SCAN, but not in the hybrids. \"HSE06, relaxed\" is no single point, but has each structure converged again in HSE06. At each charge DFT relaxed starting structures about the site. Where a first round of those gave a form of the wanted sort, with an even number of electrons, a learned potential proposed more. The lowest form of that sort was taken, which needn't be the lowest in the cell. Where hops were searched, it then settled, step by step, into any lower minimum that it reaches with its charge kept, either over less than 0.2 eV or, if that minimum is no hop away, by a way no higher than its lowest hop. The film wasn't annealed about it. Only whole, neutral N₂ was searched. The first starts lay within about 3.5 Å of the chosen O, and were followed wherever they relaxed to. No dispersion correction was added, which would lower a molecule's energy in the film. Its turning and rattling are treated as harmonic vibrations, which is crude in a wide void. A hop moves the defect by over 1.5 Å, or changes which anions are bonded to each other. It keeps its charge all the way, and in r²SCAN has a barrier back of at least 0.15 eV. Ways on which the charge leaves for a band weren't aimed at, and don't count. A hop may only cross the void that it's in, and leaving that can take several times as much, so the lowest doesn't show how mobile it is. It starts beside its cell's widest void, so the barriers to leaving that are probably higher than those between narrower places. A hop's barrier is r²SCAN's highest saddle over the start, with no zero-point energy or correction for images. Where it has several, those within 0.1 eV of that one were tested too, and some lower ones, as where its prefactor is large. Its rate adds the waiting time over any of them that lengthens the wait by a quarter or more in some method. An untested one may still be the slowest. A rate is along that one way, and counts no time in any minimum but the start. A hop's end may fall further. A single hop may be undone, so these aren't the activation energies of diffusion. Climbing-image nudged elastic bands (NEBs) ran towards the likeliest neighbouring minima. A saddle was sought at each hump, and any that converged was relaxed down both sides, until saddles, or NEBs with no hump, joined the two ends, or a few rounds had run. The lowest hops found are given, with each sort of end in turn. Rates are from harmonic transition-state theory with quantum modes and no thermal expansion, times Skodje and Truhlar's tunnelling factor for a parabolic barrier. A prefactor is one saddle's rate divided by exp(−barrier/kT), so it includes the zero-point energy, which the barrier leaves out. Every method's rate has r²SCAN's prefactor, in which any other mode within 15 cm⁻¹ of zero counts as 15. The modes are the whole cell's, at the lower cutoff. Structures and charges are r²SCAN's. A way that was still unjoined after a few rounds of NEBs was dropped, unless those put it under every joined hop, in which case more were run. In, Ga and Zn count as bonded to O, F or N within 2.65, 2.35 and 2.5 Å, and to Cl within 0.35 more. Two anions are bonded within 2.1 Å, or 2.3 with Cl. A metal's count of O leaves out an added O₂. Its bond to O is broken or made if it passes that length by 0.15 Å on both sides.", "film's_making": "The film is modelled by 6 cubic, periodic and stoichiometric cells of 168 atoms, with no surface and no hydrogen of their own. A learned potential cooled each from a melt, at 10 K/ps from 1,900 to 700 K, at no pressure. 2 more of this film's cells were dropped for beginning to crystallise. r²SCAN relaxed the cells to zero pressure, though a cube keeps a shear stress of about 1 GPa, and aged them: it put a vacancy (neutral, and +2) or a proton at each O, or a hydride beside each metal atom, relaxed, undid that and relaxed again, and kept any form that was over 0.04 eV lower with no O–O or metal–metal bond. A wider search can still find lower ones. A sputtered or ALD film isn't made so, and its structure may differ.", "known_errors": "At 14 sites of seven such defects in two compositions, r²SCAN's search was repeated with about twice the starts and paths. Two, of F and Cl in an O's place, found lower starts and hadn't ended. Of the others' 14 lowest barriers, eight stayed within 0.05 eV, and six fell, by 3 to 23%, so a lower hop is often missed. Converged again in cells four times as large, in r²SCAN at the lower cutoff, 13 barriers moved by 0.06 eV (root mean square; 4% of their mean), and one of them by about 20%. Another, which moves 26 atoms, didn't converge there. At the same structures, 94 r²SCAN barriers, none of them O₂'s, differed in VASP by 0.05 eV (root mean square; 4% of their mean), and the oxide ion's by 9%. Against the RPA at the same structures, 131 barriers of F, Cl, N₂ and the oxide ion differed by 8% in r²SCAN, 4% in HSE06, 5% in DD-PBE0 and 14% in HISS (root mean squares, over their mean of 1.3 eV). These defects' prefactors weren't tested, and nor was the harmonic approximation.", "lab_check": "We know of no measured barrier or rate that is surely this defect's, so these values are unchecked.", "cell": {"atoms": "In40 Ga8 Zn24 O96", "side_Å": 12.97, "film's_density_g/cm³": 6.31}, "site": "cell 5, site 77, an O that was chosen beside its cell's widest void", "charges": [{"charge": "0", "start": {"it_is": "an N₂ molecule", "bonds": ["N–N at 1.096 Å"], "its_anions": [{"atom": "N", "its_metals_(and_how_many_O_each_has)": "none", "Bader_charge_e": 0.01}, {"atom": "N", "its_metals_(and_how_many_O_each_has)": "none", "Bader_charge_e": -0.12}]}, "search": "12 relaxations at neighbouring places, 11 NEBs and 5 saddles, some of which may be the same", "hops": [{"hop": "N₂ moves to another place", "its_move_Å": 5.85, "saddles_on_the_way": 2, "film's_change": {"furthest_move": "N by 6.48 Å", "move_over_0.5_Å": "2 N, 1 O, 1 Zn and 1 In", "bonds_broken": "3 In–O and 1 Zn–O", "bonds_made": "1 In–O and 3 Zn–O"}, "saddle": {"its_unstable_mode_moves_most": "N", "bonds": ["N–N at 1.101 Å"], "its_anions": [{"atom": "N", "its_metals_(and_how_many_O_each_has)": "Zn at 2.24 Å (4 O)", "Bader_charge_e": -0.07}, {"atom": "N", "its_metals_(and_how_many_O_each_has)": "Zn at 2.24 Å (4 O)", "Bader_charge_e": -0.09}], "atoms_within_3.5_Å_of_the_moving_N_xyz": "N 0.00 0.00 0.00; N 0.25 1.03 -0.29; Zn -1.80 -0.85 1.03; O 0.72 -2.13 -1.07; O -1.93 1.13 1.14; O -0.34 -1.96 1.84; In 1.36 -0.62 -2.27; O 1.13 0.87 2.44; Zn -1.51 2.41 -0.39; O 2.45 1.03 -1.17; O -1.51 1.28 -2.14; Zn 1.25 -2.70 0.67; O -2.26 -2.36 -0.11; In 2.50 1.80 1.21; In -0.82 1.60 2.92", "imaginary_wavenumber_cm⁻¹": 134}, "end": {"it_is": "an N₂ molecule", "bonds": ["N–N at 1.101 Å"], "its_anions": [{"atom": "N", "its_metals_(and_how_many_O_each_has)": "In at 2.39 Å (4 O)", "Bader_charge_e": -0.1}, {"atom": "N", "its_metals_(and_how_many_O_each_has)": "Zn at 2.31 Å (4 O)", "Bader_charge_e": -0.06}]}, "end_over_the_start_eV": {"r²SCAN": 2.38, "HSE06": 2.31, "DD-PBE0": 2.31, "HISS": 2.21, "HSE06, relaxed": 2.33}, "barrier_eV": {"r²SCAN": 2.56, "HSE06": 2.56, "DD-PBE0": 2.56, "HISS": 2.52}, "barrier's_range_across_methods": {"eV": 0.04, "percent_of_their_mean": 1}, "zero-point_change_eV": 0.06, "other_saddles_that_slow_it": [{"over_r²SCAN's_highest_eV": {"r²SCAN": -0.08, "HSE06": -0.17, "DD-PBE0": -0.17, "HISS": -0.19}, "imaginary_wavenumber_cm⁻¹": 74, "zero-point_change_eV": 0.07, "prefactor_THz": {"100 °C": 0.11, "250 °C": 0.14, "400 °C": 0.16}}], "rates": {"100 °C": {"prefactor_THz": 0.28, "log10_of_the_rate_per_second": {"r²SCAN": -23.2, "HSE06": -23.2, "DD-PBE0": -23.2, "HISS": -22.6}, "range_in_decades": 0.6}, "250 °C": {"prefactor_THz": 0.37, "log10_of_the_rate_per_second": {"r²SCAN": -13.3, "HSE06": -13.1, "DD-PBE0": -13.1, "HISS": -12.8}, "range_in_decades": 0.5}, "400 °C": {"prefactor_THz": 0.41, "log10_of_the_rate_per_second": {"r²SCAN": -7.8, "HSE06": -7.6, "DD-PBE0": -7.6, "HISS": -7.3}, "range_in_decades": 0.4}}, "notes": ["At the saddle, a run in relaxed HSE06 failed.", "Its rates count the other saddle given too, while the barrier and the prefactor beside them are those of r²SCAN's highest alone. A height over it is from single points at both saddles, as the search left them, with spin tested only at a narrow gap."]}], "barriers_of_the_other_hops_that_were_found,_in_r²SCAN_at_the_lower_cutoff_eV": [2.66, 2.77]}], "note_on_the_runs": "A run of rough relaxations has up to four, with the time of all and the steps of the longest.", "run_times": ["rough r²SCAN relaxations of a search, in our DFT code, 3 runs (170 atoms): 629 to 961 s each on 4 vCPUs (AMD EPYC).", "rough r²SCAN bands, with their saddles and descents, in our DFT code, 11 runs (170 atoms): 333 to 6,779 s each on 4 vCPUs (AMD EPYC, AMD EPYC 9755, Intel Xeon).", "r²SCAN saddle search and single point, in our DFT code (170 atoms): 379 s on 8 vCPUs (AMD EPYC 9755).", "single points in HSE06, DD-PBE0, HISS, with the search for lower states, in our DFT code (170 atoms): 873 s on 16 vCPUs (AMD EPYC).", "r²SCAN relaxation and single point, in our DFT code (170 atoms): 382 s on 8 vCPUs (AMD EPYC 9755).", "single points in HSE06, DD-PBE0, HISS, with the search for lower states, in our DFT code (170 atoms): 43 s on one H100.", "HSE06 relaxation and single point, in our DFT code (170 atoms): 583 s on 16 vCPUs (AMD EPYC).", "the whole cell's rough r²SCAN force constants, by finite differences, in our DFT code, 3 runs (170 atoms): 207 to 214 s each on one H100.", "single points in r²SCAN, HSE06, DD-PBE0, HISS, with the search for lower states, in our DFT code, 2 runs (170 atoms): 45 to 75 s each on one H100."]}